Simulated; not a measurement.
{"title": "Electromigration barriers: the Ni vacancy in NiSi", "crystal": {"formula": "NiSi", "structure": "MnP type", "space group": "Pnma (62)", "r²SCAN conventional cell's edges in Å, and its angles": [5.111, 3.344, 5.57, 90.0, 90.0, 90.0]}, "method": "Plane-wave PAW DFT in our DFT code, in a periodic cell of 96 sites, at the perfect crystal's lattice at 0 K, with no spin–orbit coupling or zero-point energy. The learned potential PET-MAD proposed the starting structures, and gives none of the values. Structures and vibrations are r²SCAN's, without spin, with 0.25 eV of Gaussian smearing and k-points about 0.22 Å⁻¹ apart. Energies are single points on an interpolated mesh that is three times as fine, extrapolated from 0.15 eV of smearing to none, each with a search for lower electronic and magnetic states at 0.32 Å⁻¹. PBEsol and RPBE take those structures, scaled to their own volumes of the crystal. The smooth cutoff's middle is 480 eV in r²SCAN and 360 eV in the others. Each energy is corrected to zero pressure, by r²SCAN's stress and bulk modulus.", "lab_check": "This method missed its lab check. The main method differed from the measured values of 12 energies of vacancies' formation and migration by 12% on average; 5 elements' activation energies of self-diffusion by 3% on average; 5 elements' diffusion coefficients at high temperatures by a factor of 6.9 on average (all too low); 7 tracers' activation energies in compounds by 27% on average (5 too high); and 4 tracers' diffusion coefficients in compounds by a factor of 110 on average (all too low). Those are in Al, Co, Cu, Mo, MoSi2, Ni2Si, Ni3Al, NiAl, TiAl and W, and we found no firm value for Ru, Rh or Ir. Only the compounds' tracers were outside our limits. Compounds were taken as exactly stoichiometric, though a slight excess of one element can move their energies by more than these misses.", "our_tests": "In r²SCAN, in five or six crystals of high symmetry, cells of over twice the size moved 24 single defects' formation energies by 2% on average (0.13 eV at most), and 10 vacancies' barriers by 2% (0.08 eV). One of those cells' 9 searches for an interstitial missed its lowest form, by 0.2 eV. Denser k-points moved such energies by under 1% on average, and prefactors by up to threefold. A second search, on another potential, repeated 20 of 20 defects' barriers, and VASP's single points differed on 13 by under 1% on average (0.04 eV at most). A search can still miss a lower form or route. ", "about": "As this defect travels it carries 1 Ni atom the other way. A migration barrier is the highest saddle of the lowest route found on which the defect advances without end, over the lowest form that has the same atoms, which needn't lie on that route. How much it carries depends on its number too, so the activation energy adds its formation energy, with atoms taken from or given to the bulk. That is an effective energy at 300 °C, with the chemical potentials that the bulk's single defects set at the exact composition. Rates are from classical harmonic transition-state theory, with the forms in equilibrium with each other, and are poor for barriers under about 0.15 eV. All methods use r²SCAN's vibrations of all the free atoms, in which any mode under 1.0 THz counts as that, but for a saddle's unstable one. Diffusion is that of a walk on the listed hops. A hop with no prefactor of its own takes that of r²SCAN's limiting one, and a form with no vibrations of its own takes the entropy of r²SCAN's lowest. The walk's count of parallel paths can be threefold off. The temperatures stand for a working chip, an accelerated test and the hottest step in making its wiring, at zero pressure. The current's force isn't calculated here. Lengths are in Å, volumes in Å³, charges in e and moments in μB. Bader charges are rough, and are left out where the program found their basins unstable.", "search": {"about": "The potential tried hops of near atoms of either element into an empty site, and of two in a chain where one alone fell back. The defect had to stay within about 5 Å across, with at most three further misplaced atoms or empty sites. It sought no saddle over 7 eV. r²SCAN screened the likely hops by single points, and refined the lowest routes by climbing-image elastic bands.", "on the potential": {"forms": 206, "elastic bands": 553}, "in r²SCAN": {"single points": 25, "relaxations": 2, "elastic bands": 4}}, "effective formation energy of its lowest form, eV": {"r²SCAN": 1.34, "PBEsol": 1.31, "RPBE": 1.22, "spread": "0.12 eV, or 9% of their mean size"}, "supercell": [[0.0, 0.0, -11.1402], [0.0, 10.0322, -5.5701], [10.2218, 0.0, 5.5701]], "perfect crystal, in r²SCAN": {"Si": {"mean Bader charge": 0.53, "mean Bader volume": 11.7}, "Ni": {"mean Bader charge": -0.53, "mean Bader volume": 12.1}}, "forms, with energies over each method's lowest": [{"form": 1, "energy, eV": {"r²SCAN": 0.0, "PBEsol": 0.0, "RPBE": 0.0}, "in r²SCAN": {"parts": [{"part": "Ni vacancy", "neighbours": {"Si": "1 at 2.09, 2 at 2.20, 1 at 2.24, 2 at 2.34", "Ni": "2 at 2.67, 2 at 2.72"}, "neighbours in the perfect cell": {"Si": "1 at 2.26, 2 at 2.31, 1 at 2.36, 2 at 2.39", "Ni": "2 at 2.64, 2 at 2.69"}, "neighbours' mean Bader charges": {"Si": 0.47, "Ni": -0.64}}], "structure": {"elements, in order": "Si48Ni47", "positions": [[0.9017, 0.8359, -5.0768], [1.607, 2.4797, -2.2809], [4.2125, 2.5153, -0.4568], [3.452, 0.8361, -3.2386], [0.8925, 0.836, -10.7979], [1.638, 2.5026, -7.902], [4.1781, 2.5131, -6.0295], [3.4675, 0.836, -8.8171], [0.9087, 4.1814, -10.6577], [1.6236, 5.8702, -7.8873], [4.2011, 5.8491, -6.0313], [3.4689, 4.1774, -8.8265], [0.911, 4.1937, -5.1276], [1.6236, 5.834, -13.4573], [4.201, 5.8551, -11.6014], [3.4563, 4.1752, -3.2322], [0.9112, 7.5105, -10.6977], [1.607, 9.2244, -7.851], [4.2126, 9.1888, -6.0268], [3.4564, 7.529, -8.8023], [0.9086, 7.5228, -5.0876], [1.638, 9.2016, -13.4722], [4.1782, 9.1911, -11.5996], [3.4688, 7.5268, -3.2564], [6.0037, 0.8361, -5.0975], [6.7526, 2.5075, -2.324], [9.3115, 2.5138, -0.468], [8.5789, 0.836, -3.2332], [6.0381, 0.836, 0.4758], [6.7594, 2.5031, -7.8933], [9.3144, 2.3956, -6.0796], [8.7182, 0.8359, 2.4239], [6.0256, 4.1717, -5.1054], [6.7573, 5.8544, -2.3237], [9.3123, 5.8725, -0.4766], [8.595, 4.1648, -3.2763], [6.0453, 4.1729, 0.4657], [6.7574, 5.8497, -7.8938], [9.3123, 5.8318, -6.0467], [8.5748, 4.1687, 2.3242], [6.0256, 7.5325, -10.6754], [6.7526, 9.1967, -7.8942], [9.3116, 9.1903, -6.0381], [8.5949, 7.5395, -8.8464], [6.0453, 7.5313, -5.1044], [6.7593, 9.2011, -2.3232], [9.3143, 9.3085, -0.5095], [8.5746, 7.5354, -3.2459], [2.5005, 2.5088, -4.5047], [5.0606, 2.5086, -3.831], [2.6235, 0.836, -1.0619], [0.0437, 0.836, -7.2921], [2.5157, 2.4998, -10.0948], [5.0767, 2.5084, -9.4038], [2.5852, 0.836, -6.6137], [0.0369, 4.1853, -7.3134], [2.518, 5.8556, -10.085], [5.0738, 5.8535, -9.4092], [2.5882, 4.1876, -6.6356], [0.0291, 4.1103, -12.8529], [2.518, 5.8486, -4.515], [5.0738, 5.8507, -3.8392], [2.5943, 4.186, -1.0412], [0.0291, 7.5939, -7.283], [2.5005, 9.1955, -10.0748], [5.0606, 9.1956, -9.4011], [2.5942, 7.5181, -6.6114], [0.037, 7.5189, -12.8835], [2.5157, 9.2044, -4.5247], [5.0765, 9.1958, -3.8337], [2.5882, 7.5167, -12.2057], [5.1502, 0.836, -1.7254], [7.6325, 2.4935, -4.5279], [10.1876, 2.4818, -3.8509], [7.7106, 0.836, -1.0479], [5.1451, 0.836, -7.2959], [7.647, 2.4758, 1.0681], [10.1853, 2.5381, 1.7192], [7.6834, 0.836, -6.6268], [5.1555, 4.1842, -1.7323], [7.6303, 5.8496, -4.5187], [10.1765, 5.8726, -3.8345], [7.7152, 4.1821, -1.0659], [5.1482, 4.1762, -7.3031], [7.6304, 5.8546, -10.0888], [10.1764, 5.8316, 1.7357], [7.7051, 4.1784, -6.6201], [5.1556, 7.52, -7.3024], [7.6324, 9.2106, -10.098], [10.1876, 9.2224, -9.4211], [7.7151, 7.5221, -6.636], [5.1481, 7.528, -1.733], [7.647, 9.2284, -4.502], [10.1853, 9.166, -3.8509], [7.7051, 7.5258, -1.05]]}}}, {"form": 2, "energy, eV": {"r²SCAN": 1.97, "PBEsol": 1.94, "RPBE": 1.79}, "in r²SCAN": {"parts": ["Ni vacancy"], "other atoms far off any site, with that distance": [["Ni", 1.82]]}}], "hops, with energies likewise": [{"hop": 1, "from form": 2, "to form": 1, "moves": ["Ni goes 1.81 Å along about ⟨101⟩, from off the sites to Ni's site"], "saddle, eV": {"r²SCAN": 2.11, "PBEsol": 2.03, "RPBE": 1.9}}, {"hop": 2, "from form": 1, "to form": 1, "moves": ["Ni goes 2.75 Å, from Ni's site to Ni's site"], "saddle, eV": {"r²SCAN": 2.11, "PBEsol": 2.02, "RPBE": 1.82}, "r²SCAN Vineyard prefactor from form 1, THz": 81.0}, {"hop": 3, "from form": 1, "to form": 1, "moves": ["Ni goes 2.69 Å, from Ni's site to Ni's site"], "saddle, eV": {"r²SCAN": 2.54, "PBEsol": 2.49, "RPBE": 2.25}, "r²SCAN Vineyard prefactor from form 1, THz": 230.0}, {"hop": 4, "from form": 1, "to form": 2, "moves": ["Ni goes 2.51 Å along about ⟨12-1⟩, from Ni's site to off the sites"], "saddle, eV": {"r²SCAN": 2.6, "PBEsol": 2.57, "RPBE": 2.34}, "r²SCAN Vineyard prefactor from form 1, THz": 74.0}], "directions": {"along a": {"the hops in one period of r²SCAN's route, each in some orientation and sense": [3, 3], "limiting hop": {"r²SCAN": 3, "PBEsol": 3, "RPBE": 3}, "migration barrier, eV": {"r²SCAN": 2.54, "PBEsol": 2.49, "RPBE": 2.25, "spread": "0.29 eV, or 12% of their mean size"}, "activation energy, with its formation, eV": {"r²SCAN": 3.88, "PBEsol": 3.8, "RPBE": 3.47, "spread": "0.41 eV, or 11% of their mean size"}, "r²SCAN migration volume": 3.4, "rates": {"r²SCAN unstable mode, i THz": 4.7, "r²SCAN Vineyard prefactor from form 1, in the fixed cell, THz": 230.0, "prefactor with thermal expansion, as used, THz": 1000.0, "log10 of the passages over one such saddle each way, per second, over the number of defects in the lowest form": {"100 °C": {"r²SCAN": -19.3, "PBEsol": -18.6, "RPBE": -15.3, "spread": 4.0}, "300 °C": {"r²SCAN": -7.3, "PBEsol": -6.9, "RPBE": -4.8, "spread": 2.5}, "400 °C": {"r²SCAN": -4.0, "PBEsol": -3.6, "RPBE": -1.8, "spread": 2.2}}}, "log10 of the defect's own diffusion coefficient at 300 °C, in cm²/s": {"r²SCAN": -22.3, "PBEsol": -22.0, "RPBE": -19.8}, "limiting saddle, in r²SCAN": {"moving atoms": [{"element": "Ni", "off the straight line": 0.24, "neighbours": {"Si": "1 at 2.15, 2 at 2.22, 2 at 2.50"}, "Bader charge": -0.73, "Bader volume": 14.5}], "structure": {"elements, in order": "Si48Ni47", "positions": [[0.8987, 0.8362, -5.0737], [1.6167, 2.514, -2.2903], [4.2018, 2.4944, -0.4189], [3.441, 0.8361, -3.2141], [0.6991, 0.8359, -10.9224], [1.6323, 2.4962, -7.911], [4.2036, 2.4785, -6.0142], [3.4768, 0.8361, -8.8117], [0.9277, 4.1791, -10.6576], [1.675, 5.8481, -7.8963], [4.2067, 5.8246, -6.051], [3.4946, 4.1218, -8.8399], [0.9406, 4.2095, -5.1369], [1.6749, 5.8561, -13.4663], [4.2067, 5.8795, -11.621], [3.4666, 4.159, -3.2345], [0.9404, 7.495, -10.7067], [1.6167, 9.1902, -7.8605], [4.2018, 9.2098, -5.9892], [3.4666, 7.5453, -8.8047], [0.928, 7.5249, -5.0872], [1.6325, 9.208, -13.4809], [4.2037, 9.2259, -11.5843], [3.4946, 7.5823, -3.2696], [6.1365, 0.8361, -5.1475], [6.7376, 2.5163, -2.2681], [9.3225, 2.5557, -0.5002], [8.5514, 0.836, -3.253], [6.0595, 0.8361, 0.4718], [6.9507, 2.3019, -7.8375], [9.2612, 2.6477, -5.9682], [8.7051, 0.8363, 1.8186], [5.9933, 4.1577, -5.0932], [6.7181, 5.8678, -2.3102], [9.2953, 5.8656, -0.4488], [8.5741, 4.2163, -3.2107], [5.9958, 4.189, 0.4813], [6.7181, 5.8364, -7.8801], [9.2954, 5.8386, -6.0189], [8.5669, 4.2239, 2.3434], [5.9933, 7.5465, -10.6633], [6.7375, 9.1879, -7.8381], [9.3224, 9.1486, -6.07], [8.5744, 7.4878, -8.7807], [5.9958, 7.5153, -5.0889], [6.9499, 9.4018, -2.2675], [9.2619, 9.0553, -0.3969], [8.5671, 7.4803, -3.2269], [2.506, 2.4957, -4.5074], [5.0666, 2.4718, -3.8156], [2.5633, 0.836, -1.05], [0.0288, 0.836, -7.2899], [2.4786, 2.468, -10.1042], [5.1513, 2.4674, -9.3643], [2.5891, 0.836, -6.6097], [0.0541, 4.2163, -7.3172], [2.5394, 5.8469, -10.0813], [5.0513, 5.8545, -9.4038], [2.6106, 4.1634, -6.6397], [0.0542, 4.2052, -12.8694], [2.5396, 5.8574, -4.5112], [5.0513, 5.8497, -3.8338], [2.6091, 4.1893, -1.0345], [0.0543, 7.4987, -7.2993], [2.506, 9.2086, -10.0776], [5.0666, 9.2325, -9.3858], [2.6091, 7.5149, -6.6047], [0.0542, 7.488, -12.887], [2.4787, 9.2363, -4.534], [5.1511, 9.2369, -3.7943], [2.6105, 7.5409, -12.2097], [5.1405, 0.8361, -1.7079], [7.5958, 2.5697, -4.437], [10.1532, 2.4936, -3.8358], [7.7258, 0.836, -1.0305], [5.1823, 0.8362, -7.2835], [7.6334, 2.6078, 1.0007], [10.1883, 2.5956, 1.7113], [8.8637, 0.8348, -7.1808], [5.1393, 4.1748, -1.7083], [7.6031, 5.8361, -4.5117], [10.1983, 5.8567, -3.8337], [7.6917, 4.2212, -1.0402], [5.1616, 4.1286, -7.2948], [7.6031, 5.8682, -10.0817], [10.1983, 5.8472, 1.7364], [7.6677, 4.162, -6.6186], [5.1393, 7.5294, -7.2785], [7.5958, 9.1344, -10.007], [10.1534, 9.2105, -9.4054], [7.6917, 7.4831, -6.6102], [5.1616, 7.5756, -1.7246], [7.6332, 9.0966, -4.5694], [10.1881, 9.1093, -3.8585], [7.6677, 7.5421, -1.0486]]}}}, "along b": {"the hops in one period of r²SCAN's route, each in some orientation and sense": [2, 2], "limiting hop": {"r²SCAN": 2, "PBEsol": 2, "RPBE": 2}, "migration barrier, eV": {"r²SCAN": 2.11, "PBEsol": 2.02, "RPBE": 1.82, "spread": "0.29 eV, or 15% of their mean size"}, "activation energy, with its formation, eV": {"r²SCAN": 3.46, "PBEsol": 3.33, "RPBE": 3.05, "spread": "0.41 eV, or 12% of their mean size"}, "r²SCAN migration volume": 2.3, "rates": {"r²SCAN unstable mode, i THz": 3.6, "r²SCAN Vineyard prefactor from form 1, in the fixed cell, THz": 81.0, "prefactor with thermal expansion, as used, THz": 220.0, "log10 of the passages over one such saddle each way, per second, over the number of defects in the lowest form": {"100 °C": {"r²SCAN": -14.2, "PBEsol": -12.9, "RPBE": -10.3, "spread": 3.9}, "300 °C": {"r²SCAN": -4.3, "PBEsol": -3.4, "RPBE": -1.7, "spread": 2.6}, "400 °C": {"r²SCAN": -1.5, "PBEsol": -0.8, "RPBE": 0.7, "spread": 2.2}}}, "log10 of the defect's own diffusion coefficient at 300 °C, in cm²/s": {"r²SCAN": -19.8, "PBEsol": -19.0, "RPBE": -17.3}, "limiting saddle, in r²SCAN": {"moving atoms": [{"element": "Ni", "off the straight line": 0.49, "neighbours": {"Si": "1 at 2.13, 1 at 2.22, 1 at 2.25, 1 at 2.60", "Ni": "1 at 2.50"}, "Bader charge": -0.43, "Bader volume": 13.2}], "structure": {"elements, in order": "Si48Ni47", "positions": [[0.9208, 0.886, -5.1038], [1.921, 2.6992, -2.1535], [4.2016, 2.537, -0.4787], [3.4635, 0.7863, -3.2458], [0.9056, 0.8012, -10.7621], [1.6316, 2.5115, -7.9303], [4.1776, 2.5209, -6.0146], [3.4517, 0.8351, -8.8269], [0.9106, 4.2007, -10.6504], [1.5934, 5.8733, -7.8517], [4.177, 5.8479, -6.0396], [3.4492, 4.1965, -8.8185], [0.8691, 4.0516, -5.0799], [1.5945, 5.8499, -13.487], [4.2457, 5.9109, -11.552], [3.5149, 4.24, -3.2518], [0.8779, 7.5356, -10.682], [1.5343, 9.2919, -7.8669], [4.2069, 9.1762, -6.0269], [3.4384, 7.5424, -8.7688], [0.8776, 7.5023, -5.0683], [1.6265, 9.2015, -13.4463], [4.1711, 9.1847, -11.5982], [3.4612, 7.5179, -3.2497], [5.9887, 0.826, -5.0795], [6.7566, 2.5122, -2.3331], [9.2886, 2.5456, -0.3866], [8.5732, 0.8465, -3.221], [6.0057, 0.8291, 0.4688], [6.736, 2.507, -7.8973], [9.3274, 2.3021, -6.1889], [8.5067, 0.8366, 2.364], [6.0425, 4.1717, -5.1105], [6.7687, 5.8716, -2.3277], [9.3128, 5.8755, -0.4992], [8.5891, 4.147, -3.2839], [6.0169, 4.1985, 0.4651], [6.7804, 5.8267, -7.9019], [9.3248, 5.8052, -6.0507], [8.623, 4.1004, 2.2888], [6.0417, 7.5359, -10.6663], [6.7552, 9.1912, -7.8747], [9.2904, 9.191, -6.0669], [8.6039, 7.5099, -8.848], [6.0291, 7.517, -5.124], [6.7419, 9.188, -2.3348], [9.3092, 9.3198, -0.4713], [8.5955, 7.5431, -3.2545], [2.519, 2.5141, -4.445], [5.0613, 2.5094, -3.8276], [2.6398, 0.821, -1.0503], [0.029, 0.8783, -7.2653], [2.5147, 2.5158, -10.1141], [5.0431, 2.5175, -9.4155], [2.5905, 0.8487, -6.6176], [0.0207, 4.1688, -7.319], [2.5068, 5.9012, -10.0472], [5.0732, 5.8669, -9.3829], [2.5624, 4.1716, -6.6161], [0.0486, 4.0674, -12.8499], [2.4982, 5.8519, -4.5249], [5.0847, 5.8639, -3.8444], [2.6438, 4.3672, -0.9712], [0.0211, 7.6241, -7.276], [2.5015, 9.1542, -10.0932], [5.0687, 9.1791, -9.3896], [2.5636, 7.5446, -6.6043], [0.028, 7.5055, -12.8826], [2.5041, 9.1853, -4.5114], [5.0591, 9.1888, -3.8382], [2.575, 7.4935, -12.202], [5.1503, 0.8346, -1.7254], [7.6468, 2.4797, -4.5558], [10.1881, 2.474, -3.8922], [7.6971, 0.8464, -1.0382], [5.1162, 0.8363, -7.2891], [7.5651, 2.5062, 1.0489], [10.6163, 1.4856, 2.5688], [7.6264, 0.8058, -6.6201], [5.1784, 4.2137, -1.7243], [7.6389, 5.8513, -4.5183], [10.1689, 5.8666, -3.8312], [7.7049, 4.1897, -1.0703], [5.1392, 4.1769, -7.3015], [7.6361, 5.8466, -10.0942], [10.1693, 5.7455, 1.7128], [7.7172, 4.1634, -6.6321], [5.1539, 7.5089, -7.3027], [7.6315, 9.2005, -10.0726], [10.1763, 9.2128, -9.385], [7.7155, 7.4998, -6.6391], [5.1518, 7.5393, -1.7358], [7.6106, 9.1848, -4.5311], [10.1518, 9.2281, -3.8889], [7.709, 7.539, -1.051]]}}}, "along c": {"the hops in one period of r²SCAN's route, each in some orientation and sense": [3, 2, 3, 2], "limiting hop": {"r²SCAN": 3, "PBEsol": 3, "RPBE": 3}, "energies and rates": "the same as along a", "log10 of the defect's own diffusion coefficient at 300 °C, in cm²/s": {"r²SCAN": -22.3, "PBEsol": -21.9, "RPBE": -19.8}}}, "for reference, copper's vacancy, calculated alike": {"migration barrier, eV": {"r²SCAN": 0.81, "PBEsol": 0.82, "RPBE": 0.69}, "activation energy, with its formation, eV": {"r²SCAN": 1.96, "PBEsol": 2.07, "RPBE": 1.68}}, "run_times": ["r²SCAN relaxation of the crystal, and its stresses in each functional, in our DFT code (8 atoms): 118 s on 16 vCPUs (AMD EPYC).", "r²SCAN relaxation in our DFT code, 3 runs (95 to 96 atoms): 10 to 12 s each on one H200.", "r²SCAN single point, with a search for lower electronic states, in our DFT code, 7 runs (95 to 96 atoms): 18 to 28 s each on one H200.", "PBEsol single point, with a search for lower electronic states, in our DFT code, 7 runs (95 to 96 atoms): 12 to 17 s each on one H200.", "RPBE single point, with a search for lower electronic states, in our DFT code, 7 runs (95 to 96 atoms): 12 to 18 s each on one H200.", "r²SCAN vibrations in our DFT code, 6 runs (95 to 96 atoms): 21 to 748 s each on one H200.", "search for forms and paths on a learned potential (95 atoms): 4,172 s on 16 vCPUs (AMD EPYC).", "r²SCAN single points on proposed structures in our DFT code, 5 runs (95 atoms): 10 to 17 s each on one H200.", "r²SCAN climbing-image elastic band in our DFT code, 4 runs (95 atoms): 26 to 30 s each on one H200."]}